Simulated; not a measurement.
{"material": "Fm-3m Co₂MnSi(111) on R-3m YOF(0001)", "family": "metals on semiconductors and insulators", "design": {"substrate": "YOF", "film": "Co2MnSi", "fit": 1}, "method": "One abrupt interface between two stoichiometric slabs in vacuum, at 0 K, with the film strained to the substrate. Indices are on the axes of each space group's standard setting. Each crystal was relaxed beforehand in r²SCAN+rVV10 in VASP. The learned potential PET-MAD ranked its faces and endings, and with D3 chose the arrangement, and but for magnetic metals and some other magnets set the film's thinning and inner displacements and each slab's far face, which DFT holds as they are. r²SCAN+rVV10 in our DFT code (PAW, 480 eV, dipole correction) relaxed up to 6 Å on each side of the interface, and the same atoms of each slab alone, for up to three pairs of endings. The values are those of the pair with the highest work of separation less the cost of its two cuts, which is the potential's less what the bare slabs gain in DFT. Band edges are those of the unstrained bulk crystals in HSE06, plus any spin–orbit shift from r²SCAN in VASP, lined up by the atoms' potentials in each slab's middle, and followed to the interface along any field there.", "check_against_measurements": {"summary": "The barriers were compared with published measurements on 249 pairs, whatever face was measured and with a pair's two barriers related by its measured gap, and were 0.45 eV off for electrons and 0.53 for holes (root mean square), with the largest misses on wide gaps. Their differences between two substrates under one metal beat predicting none, though for electrons only narrowly without the gaps of over 5 eV, but those between two metals on one substrate didn't: they were 0.44 eV off against 0.38, though 70% of those measured at 0.2 eV or more had the right sign. The works were compared with those of 62 pairs, mostly from liquid drops on ceramics or glass and then raised by 28% (the median by which the solid metals' calculated surface energies exceed their liquids' measured surface tensions), and were 0.76 J/m² too high on average, most of all on nitrides, SiC and diamond, and their differences were worse than predicting none (1.04 against 0.54 J/m²). The dipole is unchecked. Where two metals' barriers were calculated to differ by 0.65 eV or more, the measured difference was typically a third of that, so a ranking of metals is the calculation's, and may not hold in real contacts. The 25 electron barriers that were calculated at 0.6 eV or less, with 1.5 eV or more for holes, were 0.5 eV too low on average. About a fifth of the library was added after this comparison: most of its magnets, ordered alloys and semimetals, every crystal of over 24 atoms, and those with Pr, Nd or a noble gas. Eleven electron barriers with those metals, seven of them Cr's, were then 0.77 eV off, or 0.43 without Cr on BN, which was 2.2 eV too low. Three more were stopped unfinished.", "properties": {"electron barrier": {"bar": "missed, with an error in a change of substrate of 0.63 eV, against a bar of 0.40 and 1.31 for predicting no change", "least_change_taken_as_resolved": "0.65 eV"}, "hole barrier": {"bar": "missed, with an error in a change of substrate of 0.80 eV, against a bar of 0.40 and 1.71 for predicting no change", "least_change_taken_as_resolved": "0.8 eV"}}, "failed": {"a barrier's change between two metals on one substrate": "an error of 0.44 eV, against a bar of 0.40 and 0.38 for predicting no change", "work of separation": "an error in a change of 1.04 J/m², against a bar of 0.45 and 0.54 for predicting no change"}}, "known_limit": "Against measurements of liquid metals on crystals with a gap, this method's works of separation did worse than predicting no change. They are those of ideal, clean faces, and can be many times the measured ones, above all on diamond, SiC and nitrides. Our DFT code often warns that a k-mesh, which is shifted off Γ, lacks the crystal's symmetry. For 107 bulk crystals with that warning, the HSE06 gaps were within 0.1 eV of VASP's. Its effect on the slabs is untested.", "warnings": ["Nothing tests how far the two crystals would react in time, or whether this interface could be grown. Other faces, endings or oxygen contents can give very different values."], "substrate": {"formula": "YOF", "space_group": "R-3m", "lattice_lengths_A": [3.786, 3.786, 18.832], "face": "(0001)", "cells_in_the_ending": 1, "outer_planes_before_relaxing": "F, Y at 1.0 Å, O at 1.6 Å", "on_the_relaxed_bare_face": "each element's outermost atom lies at a depth of 0.0 Å for F, 1.1 Å for Y and 1.6 Å for O", "hse06_gap_eV": 6.66, "r2scan_rvv10_gap_without_spin_orbit_coupling_eV": 5.47, "spin_orbit_coupling_included": true, "bare_ionisation_energy_eV": 7.53, "bare_electron_affinity_eV": 0.87}, "film": {"formula": "Co2MnSi", "space_group": "Fm-3m", "lattice_lengths_A": [5.573, 5.573, 5.573], "face": "(111)", "cells_in_the_ending": 1, "outer_planes_before_relaxing": "Mn, Co at 0.8 Å, Si at 1.6 Å, Co at 2.4 Å", "on_the_relaxed_bare_face": "each element's outermost atom lies at a depth of 0.0 Å for Mn, 1.1 Å for Co and 1.9 Å for Si", "note": "The lattice lengths are the unstrained crystal's, and the bare levels the strained film's.", "bare_work_function_eV": 4.11}, "fit": "1 cell of Co₂MnSi(111) on 1 of YOF(0001), with [1-10] along [1-210], in 12.4 Å² and 34 atoms; the film is strained by −3.9% and −3.9% in the plane and +4.3% along its normal", "values": {"electron_barrier_eV": 2.01, "hole_barrier_eV": 4.64, "work_of_separation_J_per_m2": 1.09, "shortest_distance_across_A": 2.03, "interface_dipole_eV": 1.22}, "standard_errors": {}, "definitions": {"electron_barrier_eV": "The substrate's conduction edge less the Fermi level.", "hole_barrier_eV": "The Fermi level less the substrate's valence edge.", "work_of_separation_J_per_m2": "The energy to part the interface into two relaxed slabs, with the film still strained.", "shortest_distance_across_A": "The shortest distance between an atom of the substrate and one of the film.", "interface_dipole_eV": "How far joining raises the film's levels against the substrate's, from where a common vacuum level puts them."}, "search": ["the learned potential PET-MAD, with D3's dispersion, relaxed 48 placings of 3 pairs of endings, and has a work of separation of 1.67 J/m² for this one", "YOF ends, before relaxing and in one cell of its face, in F, Y at 1.0 Å, O at 1.6 Å", "Co₂MnSi ends, before relaxing and in one cell of its face, in Mn, Co at 0.8 Å, Si at 1.6 Å, Co at 2.4 Å", "the potential has no spin, and was given Ni in place of Co", "in the search, ferromagnetic Co₂MnSi kept its bulk's structure throughout"], "other_endings": ["in the same DFT with Co₂MnSi ending in Co, Mn at 0.8 Å, Co at 1.6 Å, Si at 2.4 Å, which ranks 0.33 J/m² behind: electron barrier 2.05 eV, hole barrier 4.61 eV, dipole +0.69 eV and work of separation 0.98 J/m², with a bare work function of 3.62 eV for Co₂MnSi and Co–F nearest across (its joined cell's furthest atom, of Co, moved 0.14 Å)", "in the same DFT with Co₂MnSi ending in Si, Co at 0.8 Å, Mn at 1.6 Å, Co at 2.4 Å, which ranks 0.45 J/m² behind: electron barrier 2.52 eV, hole barrier 4.14 eV, dipole +1.60 eV and work of separation 0.55 J/m², with a bare work function of 4.99 eV for Co₂MnSi and Si–F nearest across (its joined cell's furthest atom, of Si, moved 0.32 Å)"], "bonding": "shortest distance across 2.03 Å (Mn–F, the film's atom first); contacts within 1.17 times their covalent radii and 0.7 Å of both atoms' shortest: Mn–F 8.1 per nm² at 2.03 Å", "structure": {"cell_A": [[3.786, 0.0, 0.0], [-1.893, 3.279, 0.0], [0.0, 0.0, 46.08]], "symbols": "F Y O O Y F F Y O O Y F F Y O O Y F Co Si Co Mn Co Si Co Mn Co Si Co Mn Co Si Co Mn", "substrate_atoms": 18, "positions_from_the_learned_potential_A": [[1.9, 1.1, 7.06], [0.0, 2.19, 8.12], [0.0, 0.0, 8.69], [0.0, 2.19, 10.38], [3.79, 0.0, 10.94], [1.89, 1.09, 12.0], [1.89, 3.28, 13.36], [1.89, 1.09, 14.4], [0.0, 2.19, 14.96], [1.89, 1.09, 16.68], [0.0, 2.19, 17.23], [0.0, 0.0, 18.28], [-0.0, 2.19, 19.69], [3.78, 0.0, 20.67], [1.89, 1.09, 21.27], [3.78, 0.0, 22.98], [1.89, 1.09, 23.49], [-0.0, 2.19, 24.52], [-0.01, 2.2, 39.02], [3.77, 0.02, 38.18], [1.88, 1.11, 37.34], [-0.01, 2.2, 36.5], [3.77, 0.02, 35.66], [1.88, 1.11, 34.82], [-0.01, 2.2, 33.98], [3.77, 0.02, 33.14], [1.88, 1.11, 32.31], [-0.01, 2.2, 31.47], [3.77, 0.02, 30.63], [1.88, 1.11, 29.79], [-0.01, 2.2, 28.95], [3.77, 0.02, 28.11], [1.88, 1.11, 27.27], [-0.01, 2.2, 26.43]], "relaxed_positions_A": [[1.9, 1.1, 7.06], [0.0, 2.19, 8.12], [0.0, 0.0, 8.69], [0.0, 2.19, 10.38], [3.79, 0.0, 10.94], [1.89, 1.09, 12.0], [1.89, 3.28, 13.36], [1.89, 1.09, 14.4], [0.0, 2.19, 14.96], [1.89, 1.09, 16.68], [0.0, 2.19, 17.23], [0.0, 0.0, 18.28], [-0.0, 2.19, 19.64], [3.78, 0.0, 20.69], [1.89, 1.09, 21.24], [3.78, 0.0, 22.95], [1.89, 1.09, 23.51], [-0.0, 2.19, 24.47], [-0.01, 2.19, 38.98], [3.78, 0.01, 38.15], [1.89, 1.1, 37.31], [-0.01, 2.19, 36.47], [3.78, 0.01, 35.63], [1.89, 1.1, 34.79], [-0.01, 2.19, 33.95], [3.78, 0.01, 33.11], [1.89, 1.1, 32.27], [-0.01, 2.19, 31.46], [3.78, 0.01, 30.66], [1.89, 1.1, 29.84], [-0.0, 2.19, 28.99], [3.78, 0.01, 28.1], [1.89, 1.1, 27.48], [-0.01, 2.19, 26.5]], "largest_force_eV_per_A": 0.054}, "run_times": ["structure search with the learned potential PET-MAD and D3 (34 atoms): 105 s on 16 vCPUs (AMD EPYC).", "r²SCAN+rVV10 potentials and edges of a bulk crystal in our DFT code (6 atoms): 11 s on 16 vCPUs (AMD EPYC).", "HSE06 band edges of a bulk crystal in our DFT code (6 atoms): 9 s on 16 vCPUs (AMD EPYC).", "r²SCAN+rVV10 relaxation of a slab in our DFT code, 7 runs (16 to 34 atoms): 18 to 1,051 s each on 16 vCPUs (AMD EPYC).", "r²SCAN+rVV10 single point of a slab in our DFT code, 7 runs (16 to 34 atoms): 13 to 363 s each on 16 vCPUs (AMD EPYC, Intel Xeon)."]}